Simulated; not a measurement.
{"property": "cleavage with guests", "host": "CoSi2", "host_structure": "fluorite-type", "plane": "(1 1 1)", "guest": "N on Si sites", "coverage": "2.05 per nm², which is 1 in 4 of the plane's own cells", "series": ["The cleavage of fluorite-type CoSi2 on (1 1 1), with guests on Si sites, 1 in 4 cells", "The cleavage of fluorite-type CoSi2 on (1 1 1), with N on Si sites"], "definition": "The guests lie in an ordered sheet at the cut. The work of separation is the energy to part the crystal at a cut, per unit area, and so is the sum of the two new faces' energies. The rigid one moves the two sides apart with no atom relaxed, and the traction is its slope with the opening. The relaxed work's change for each guest is the guest's energy on the new face less that in the crystal, which is the segregation energy in Rice and Wang's theory of embrittlement. A negative one weakens the crystal. The number of guests is fixed, as in a fast fracture, and every cell is neutral. The relaxed work takes them from their lowest form in the crystal to their lowest on a face, and the rigid one parts the crystal as it has relaxed around them. The rigid values are those of one cut. The cut one layer further along, or one that leaves the guests on the other half, can be weaker. Other defects of the same atoms in the crystal, such as an interstitial guest beside a vacancy, weren't searched, and may be lower. The z axis is the plane's normal, so a slab's upper face is (1 1 1).", "method": "r²SCAN in VASP 6.6.1 (a patched build), on 48 sites that are 12.3 Å thick, in a cell of 7.51 × 7.51 Å at 60°, with about 12.5 Å of vacuum once they're apart. The learned potential PET-MAD ranked the plane's cuts, of which r²SCAN's lowest was taken, and searched the clean faces for a reconstruction in this cell. It then relaxed the guest from the faces' outermost Si sites, and from each sort of Si site in the crystal, in 22 relaxations. r²SCAN relaxed the lowest forms, and every value and structure here is DFT's. In the crystal the plane's lattice and the cell's lean were held, and its height relaxed on the coarser mesh, so the traction at no opening isn't quite zero. Moments were tried with the guest in the crystal and on a face. Proposed forms in which a layer peels off were left out, since in a metastable crystal they begin another phase. So were clean faces on which the search's heat or hard shakes had put an atom on another element's site, or sunk one metal below another, which takes diffusion. The slab's middle, with 16 of its atoms, was held as in the crystal. The rest was relaxed on 12 k-points, and the energy is on 36 k-points, with Methfessel–Paxton smearing of 0.2 eV and, where its faces differ, a dipole correction. A relaxation had that only if the slab has a gap and its two vacuum levels differ by over 1 eV. The closed cell has the same points in the plane, and its cut was opened by lengthening its third vector, with fewer points along that as it opens, which can move the curve's tail by up to 3% of the work. All values are from plane waves to 600 eV and the PAW datasets Co_sv_GW, Si and N_GW_new. Stresses were corrected for the basis's Pulay stress. Moments, parallel on each face, were tried on any d elements among the atoms that lose bonds. A magnetic state is given if it's over 4 meV lower, so where moments are just setting in, a traction can be too high by a few per cent of the peak. PBEsol, RPBE and r²SCAN+rVV10 repeated the key energies, and the traction at r²SCAN's peak, as single points on its structures, strained to their own lattices, but for r²SCAN+rVV10, which is on r²SCAN's. The other functionals had the starting moments of r²SCAN's magnetic states, and tried no others. Bader's charges are from critic2. Neighbours are listed out to 2.81 Å, or to 1.22 times the nearest one's distance if that is more, and gaps are those on the k-mesh. There is no spin–orbit coupling, zero-point motion or temperature.", "known_errors": "Values of this sort haven't been checked against measurements. In a few tests, a finer k-mesh, a thicker slab or single points in a second code, our DFT code, moved a guest's change in the relaxed work by about 0.01 eV, or under 1% of its cell's work. A harder search of 9 random cases moved none by over 0.01 eV. Those forms are included, but a face, or a guest on a site, may have a lower one too. The changes in the rigid work and the traction depend far more on the guest's form, and on how it lies to the cut: with N in AlN, two equally low forms give the first as 0.0 and −1.0 eV. ", "doubts": ["Some of these results are doubtful; see the notes after them."], "change_in_the_relaxed_work_eV_per_guest": {"r2SCAN": -1.88, "PBEsol": -1.73, "RPBE": -1.83, "r2SCAN+rVV10": -1.84}, "agreement_on_that_change": "The methods agree on the sign. They span 0.15 eV, or 8% of their mean size.", "change_in_the_relaxed_work_percent": {"r2SCAN": -18.4, "PBEsol": -16.5, "RPBE": -22.3, "r2SCAN+rVV10": -15.7}, "change_in_the_rigid_work_eV_per_guest": {"r2SCAN": -0.04, "PBEsol": 0.22, "RPBE": -0.03, "r2SCAN+rVV10": 0.02}, "change_in_the_peak_traction_percent": {"r2SCAN": 2.5, "PBEsol": 5.7, "RPBE": 2.9, "r2SCAN+rVV10": 2.3}, "agreement_on_the_traction's_change": "The methods agree on the sign. They span 3.4 percentage points, or 101% of their mean size.", "relaxed_work_of_separation_J_per_m2": {"with_guests": {"r2SCAN": 2.74, "PBEsol": 2.85, "RPBE": 2.04, "r2SCAN+rVV10": 3.24}, "clean": {"r2SCAN": 3.36, "PBEsol": 3.42, "RPBE": 2.63, "r2SCAN+rVV10": 3.84}}, "peak_traction_GPa": {"with_guests": {"r2SCAN": 31.5, "PBEsol": 30.8, "RPBE": 25.9, "r2SCAN+rVV10": 32.6}, "clean": {"r2SCAN": 30.7, "PBEsol": 29.2, "RPBE": 25.2, "r2SCAN+rVV10": 31.8}}, "cut": {"bonds_broken_in_the_cell": "8 Co–Si of 2.30 Å, 12 Si–Si of 2.66 Å", "outermost_atoms": "4 Si on both faces", "gap_between_its_atomic_planes_ang": 1.53}, "perfect_crystal_r2SCAN": {"space_group": "Fm-3m (225)", "conventional_cell_to_which_the_indices_refer": {"a_ang": 5.313}, "atoms": [{"element": "Si", "neighbours_ang": "4 Co at 2.300, 6 Si at 2.656", "bader_charge_e": 0.61}, {"element": "Co", "neighbours_ang": "8 Si at 2.300", "bader_charge_e": -1.22}]}, "guest_in_the_crystal_r2SCAN": {"distance_from_the_cut's_middle_ang": 1.3, "neighbours_ang": "1 Co at 1.823, 3 Co at 1.986, 3 Si at 2.478", "bader_charge_e": -1.09, "moment_muB": 0.02, "expansion_along_the_normal_ang": -0.07, "starts_on_the_coarser_mesh": [{"start": "one of the search's", "energy_eV": 0.01}, {"start": "a trial of moments", "ended": "as the one given"}, {"start": "a trial of moments that has some on C or N", "energy_eV": 0.0}], "structure": {"cell_ang": [[7.513, 0.0, 0.0], [3.757, 6.507, 0.0], [-3.757, -2.169, 12.204]], "atoms_ang": ["Si 0.000 0.000 0.830", "Co 1.886 1.089 1.569", "Si -1.913 -1.105 2.241", "Si 1.877 1.084 3.864", "Co 3.757 2.169 4.609", "Si 0.000 0.000 5.350", "Si 3.757 2.169 6.892", "Co 5.635 3.253 7.656", "Si 1.886 1.089 8.425", "Si 5.697 3.289 9.897", "Co 7.513 4.338 10.732", "Si 1.966 3.203 0.846", "Co 3.757 4.329 1.569", "Si 0.000 2.209 2.241", "Si 3.757 4.339 3.864", "Co 5.658 5.409 4.545", "Si 1.885 3.249 5.375", "Si 5.631 5.425 6.868", "Co 7.513 6.507 7.656", "Si 3.757 4.329 8.425", "Si 7.513 6.435 9.897", "Co 9.227 7.686 10.784", "Si 5.642 5.418 11.461", "Si 3.757 0.101 0.846", "Co 5.627 1.089 1.569", "Si 1.913 -1.105 2.241", "Si 5.636 1.084 3.864", "Co 7.513 2.196 4.545", "Si 3.757 0.008 5.375", "Si 7.513 2.164 6.868", "Co 9.392 3.253 7.656", "Si 5.627 1.089 8.425", "Si 9.329 3.289 9.897", "Co 11.270 4.148 10.784", "Si 7.513 2.177 11.461", "Si 5.547 3.203 0.846", "Co 7.513 4.338 0.574", "Si 3.757 2.169 2.366", "Si 7.513 4.338 3.875", "Co 9.368 5.409 4.545", "Si 5.628 3.249 5.375", "Si 9.396 5.425 6.868", "Co 11.270 6.507 7.706", "Si 7.513 4.338 8.393", "Si 11.270 6.507 10.007", "Co 13.313 7.686 10.784", "Si 9.385 5.418 11.461", "N 3.757 2.169 10.954"]}}, "guest_on_a_face_r2SCAN": {"face": "upper", "height_over_the_host's_outermost_atom_ang": -0.29, "neighbours_ang": "2 Co at 1.779, 1 Si at 1.901", "bader_charge_e": -1.26, "work_function_eV": {"upper_face": 5.03, "lower_face": 5.2}, "starts_on_the_coarser_mesh": [{"start": "one of the search's", "ended": "as the one given"}], "structure": {"cell_ang": [[7.513, 0.0, 0.0], [3.757, 6.507, 0.0], [0.0, 0.0, 23.2]], "atoms_ang": ["Si -0.011 0.006 6.389", "Co 1.864 1.091 7.031", "Si -1.890 -1.079 7.790", "Si 1.879 1.085 9.331", "Co 3.756 2.168 10.084", "Si 0.000 0.000 10.851", "Si 3.756 2.168 12.385", "Co 5.635 3.253 13.151", "Si 1.881 1.079 13.898", "Si 5.720 3.205 15.407", "Co 7.536 4.324 16.236", "Si 1.868 3.259 6.388", "Co 3.744 4.346 7.031", "Si -0.011 2.176 7.790", "Si 3.756 4.336 9.331", "Co 5.635 5.422 10.084", "Si 1.878 3.253 10.851", "Si 5.635 5.422 12.385", "Co 7.513 6.506 13.151", "Si 3.762 4.338 13.898", "Si 7.597 6.457 15.407", "Co 9.530 7.511 16.182", "Si 5.647 5.415 16.799", "Si 3.747 0.007 6.391", "Co 5.621 1.092 7.039", "Si 1.866 -1.078 7.789", "Si 5.632 1.086 9.337", "Co 7.513 2.168 10.084", "Si 3.756 0.000 10.851", "Si 7.513 2.168 12.385", "Co 9.391 3.253 13.151", "Si 5.632 1.086 13.913", "Si 9.346 3.279 15.394", "Co 11.298 4.150 16.229", "Si 7.554 2.145 16.856", "Si 5.624 3.258 6.391", "Co 7.499 4.345 7.033", "Si 3.742 2.177 7.792", "Si 7.512 4.338 9.331", "Co 9.391 5.422 10.084", "Si 5.635 3.253 10.851", "Si 9.391 5.422 12.385", "Co 11.270 6.506 13.151", "Si 7.492 4.350 13.905", "Si 11.364 6.452 15.479", "Co 13.325 7.660 16.229", "Si 9.432 5.399 16.856", "N 3.131 2.530 16.563"]}}, "clean_slab_r2SCAN": {"work_function_eV": 5.18, "largest_move_from_the_crystal's_sites_ang": 0.13}, "rigid_opening_with_guests_r2SCAN": {"columns": ["opening_ang", "energy_J_per_m2", "traction_GPa", "largest_moment_muB"], "rows": ["0 | 0.0 | 0.26 | 0.51", "0.25 | 0.424 | 27.8 | 0.82", "0.45 | 1.028 | 31.5 | 0.88", "0.65 | 1.625 | 28.0 | 0.87", "0.9 | 2.239 | 21.1 | 0.9", "1.4 | 2.954 | 8.41 | 1.18", "2.2 | 3.293 | 2.28 | 1.27", "apart | 3.47 | – | 1.28"]}, "rigid_opening_clean_r2SCAN": {"columns": ["opening_ang", "energy_J_per_m2", "traction_GPa"], "rows": ["0 | 0.0 | 0.26", "0.25 | 0.413 | 27.4", "0.45 | 1.008 | 30.7", "0.65 | 1.592 | 27.8", "0.9 | 2.206 | 21.7", "1.4 | 2.965 | 8.74", "2.2 | 3.303 | 2.13", "apart | 3.483 | –"]}, "notes_on_the_results": {"doubts": ["From either of two starts, a single point for PBEsol's value kept under half the moments of the state that it repeats, so it may be another magnetic state's.", "From either of two starts, a single point for RPBE's value kept under half the moments of the state that it repeats, so it may be another magnetic state's.", "r²SCAN gave the host's atoms at the faces moments of up to 1.28 μB, though the crystal isn't a magnet. It tends to overstate metals' magnetism."]}, "run_times": ["r²SCAN relaxation of the crystal, in VASP (3 atoms): 308 s on 16 vCPUs (AMD EPYC).", "a search of cuts and their faces on the learned potential PET-MAD (12 atoms): 137 s on 16 vCPUs (AMD EPYC).", "r²SCAN relaxation of a slab, in VASP (12 atoms): 351 s on 16 vCPUs (AMD EPYC).", "r²SCAN trial of moments, in VASP (12 atoms): 298 s on 16 vCPUs (AMD EPYC).", "r²SCAN relaxation of a slab, from a shake, in VASP (12 atoms): 1,042 s on 16 vCPUs (AMD EPYC).", "a search of faces in a wider cell on the learned potential PET-MAD (48 atoms): 254 s on 16 vCPUs (Intel Xeon).", "r²SCAN relaxation of a slab, in VASP, 2 runs (48 atoms): 538 to 5,177 s each on 32 vCPUs (AMD EPYC, Intel Xeon).", "r²SCAN trial of moments, in VASP, 3 runs (48 atoms): 1,519 to 3,984 s each on 32 vCPUs (AMD EPYC, Intel Xeon).", "r²SCAN relaxation of a slab, from a shake, in VASP (48 atoms): 2,928 s on 32 vCPUs (AMD EPYC).", "a search of a guest's sites on the learned potential PET-MAD (48 atoms): 193 s on 16 vCPUs (AMD EPYC).", "r²SCAN single point of the closed cell, in VASP, 3 runs (48 atoms): 535 to 6,459 s each on 32 vCPUs (AMD EPYC, Intel Xeon).", "r²SCAN single point of a slab, in VASP, 5 runs (48 atoms): 1,134 to 5,569 s each on 32 vCPUs (AMD EPYC, Intel Xeon).", "r²SCAN single point of a partly opened cut, in VASP, 12 runs (48 atoms): 600 to 3,104 s each on 32 vCPUs (AMD EPYC, Intel Xeon).", "PBEsol relaxation of the crystal, in VASP (3 atoms): 21 s on 16 vCPUs (AMD EPYC).", "PBEsol single point of the closed cell, in VASP, 3 runs (48 atoms): 426 to 1,737 s each on 32 vCPUs (AMD EPYC, Intel Xeon).", "PBEsol single point of a slab, in VASP, 5 runs (48 atoms): 687 to 3,563 s each on 32 vCPUs (AMD EPYC, Intel Xeon).", "PBEsol single point of a partly opened cut, in VASP, 3 runs (48 atoms): 433 to 1,414 s each on 32 vCPUs (AMD EPYC).", "RPBE relaxation of the crystal, in VASP (3 atoms): 29 s on 16 vCPUs (AMD EPYC).", "RPBE single point of the closed cell, in VASP, 3 runs (48 atoms): 679 to 1,559 s each on 32 vCPUs (AMD EPYC, Intel Xeon).", "RPBE single point of a slab, in VASP, 4 runs (48 atoms): 578 to 2,594 s each on 32 vCPUs (AMD EPYC).", "RPBE single point of a partly opened cut, in VASP, 3 runs (48 atoms): 501 to 2,324 s each on 32 vCPUs (AMD EPYC).", "r²SCAN+rVV10 single point of the closed cell, in VASP, 2 runs (48 atoms): 1,139 to 3,260 s each on 32 vCPUs (AMD EPYC).", "r²SCAN+rVV10 single point of a slab, in VASP, 4 runs (48 atoms): 1,374 to 4,864 s each on 32 vCPUs (AMD EPYC, Intel Xeon).", "r²SCAN+rVV10 single point of a partly opened cut, in VASP, 2 runs (48 atoms): 1,111 to 4,693 s each on 32 vCPUs (AMD EPYC).", "r²SCAN relaxation of the crystal with its guest, in VASP, 3 runs (48 atoms): 1,503 to 3,867 s each on 32 vCPUs (AMD EPYC, Intel Xeon)."]}